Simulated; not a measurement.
{"title": "Ar dissolved in Ir, between its sites and at its vacancies", "series": ["Ar in elemental metals, at vacancies", "Ar in elemental metals, between the sites", "Light impurities in Ir, at vacancies", "Light impurities in Ir, between the sites"], "method": "Plane-wave PAW DFT in VASP 6.6.1, in a neutral periodic cell of the ideal crystal, of fixed size, with no spin–orbit coupling. The supercells have no spin, though PBEsol tested the guest's main structures for a moment. The learned potentials PET-OMat-S 1.0 and PET-MAD-S 1.6 proposed structures and shaped the optimiser's steps, and give none of the values. r²SCAN relaxed them with quicker settings: a coarse 2×2×2 k-mesh, a smearing of 0.2 eV, a cutoff of 400 eV, and softer PAW datasets, some with fewer semicore shells. Those also gave the guest's force constants, by central differences with the host held still. Its final energies are single points at 500 eV, with the recommended or harder datasets, on a 5×5×5 mesh in the coarse mesh's density (Harris's energy), extrapolated from a smearing of 0.1 eV to none. For those each structure was given any symmetry that it had within 0.1 Å, and stretched to those datasets' lattice, which was relaxed at 800 eV. r²SCAN+rVV10, PBEsol and RPBE gave single points at those structures on the coarse mesh, stretched to each one's own lattice (for r²SCAN+rVV10 only to first order, by the pressure), and take r²SCAN's correction for the mesh and its force constants. Each relaxed its own gases and elements.", "search": "Each potential relaxed the guest from starts all over the crystal and within 2.8 Å of each vacancy, and shook the lowest forms. r²SCAN screened the unlike low ones by single points, and relaxed the likeliest. A lower form can be missed, and the guest meets no other defect or guest. Twenty random cases were searched again, harder and from another seed but with the same potentials. They gave no lower interstitial, and one trap that was 0.04 eV lower. ", "definitions": "A solution energy is that of putting one guest atom in the crystal, in the lowest form found, and is positive where that costs energy. It's static unless it has the zero-point energies, of the guest and the gas alone. At a vacancy the guest may take the empty site or lie beside it, and the removed atom joins the host. A binding energy is that gained when an interstitial guest meets a vacancy that is already there. A solubility is the guests per host atom in equilibrium with 1 bar of each named gas, for an ideal gas and guests that don't meet. Above about −2 it only says how far the guest's activity must fall for the solution to be dilute, and any compound that the guest forms with the host would cap it. Values at a temperature count the guest's own harmonic vibrations and its equivalent places, but not the host's vibrations, expansion, melting or changes of phase, which can be worth a decade or two. A relaxation volume is the defect's swelling of the crystal at a fixed shape: the rise in the cell's pressure times its volume, over the bulk modulus for an even scaling of the perfect crystal. A free crystal's can differ much where the crystal is anisotropic or its atoms shift under pressure, and a small one even in sign. The strain energy is roughly what the even swelling would release, and hasn't been taken off.", "known_errors": "We found no sound measurement for this sort of guest and host, so these values are unchecked. In tests, a still finer mesh moved solution and binding energies by up to 0.07 eV (6%) in eight cases, harder datasets at 600 eV by up to 0.04 eV (1%) in six, and a self-consistent density moved five solution energies by up to 0.03 eV (1%). Seventeen metals' vacancies were within 3% of a second program's. The fine mesh's own correction can be 0.6 eV (20 to 60%), so the other methods, which borrow it, aren't wholly independent. The cell's size wasn't tested. Relaxation volumes come from the coarse mesh, and were up to 12% off for five interstitials, and probably about 20% for copper's vacancy, though one doubtful test gave 50%.", "doubts": ["Some of these results are doubtful; see the notes after them."], "host": {"name": "Ir", "structure": "face-centred cubic", "space_group": "Fm-3m (225)", "r²SCAN lattice constants, Å": [3.853, 3.853, 3.853], "r²SCAN bulk modulus, under a uniform stretch with no relaxation, GPa": 378, "supercell": "108 sites, about 12 Å or more from their images"}, "forms": {"as an interstitial": {"solution energy, eV": {"from Ar gas": {"static": {"r²SCAN": 15.71, "r²SCAN+rVV10": 15.7, "PBEsol": 15.5, "RPBE": 15.58}, "with zero-point energies": {"r²SCAN": 15.79, "r²SCAN+rVV10": 15.77, "PBEsol": 15.58, "RPBE": 15.65}}}, "agreement": "r²SCAN, r²SCAN+rVV10, PBEsol and RPBE put the static solution energy from Ar gas from 15.50 to 15.71 eV, a spread of 1% of r²SCAN's value.", "log₁₀ of the solubility in this form": {"under Ar": {"100 °C": {"r²SCAN": -219.9, "r²SCAN+rVV10": -219.7, "PBEsol": -217.1, "RPBE": -218.1}, "400 °C": {"r²SCAN": -125.1, "r²SCAN+rVV10": -125.0, "PBEsol": -123.5, "RPBE": -124.1}, "800 °C": {"r²SCAN": -81.1, "r²SCAN+rVV10": -81.1, "PBEsol": -80.2, "RPBE": -80.5}}}, "r²SCAN's lowest form": {"form": "The guest lies 1.67 Å from the nearest site, which is one of Ir.", "guest's nearest atoms' distances, Å": {"Ir": [2.11, 2.11, 2.11, 2.11]}, "guest's Bader charge, e": -0.11, "guest's Bader volume, Å³": 10.2, "quanta of the guest's vibrations, meV": [52, 52, 52], "relaxation volume, Å³": 25.3, "strain energy of the fixed cell, eV": 0.49, "atoms around the guest (x y z from it, Å)": "Ir 1.22 1.22 1.22; Ir -1.22 -1.22 1.22; Ir 1.22 -1.22 -1.22; Ir -1.22 1.22 -1.22; Ir 0.96 0.96 -2.91; Ir -0.96 -0.96 -2.91; Ir 0.96 -0.96 2.91; Ir -0.96 0.96 2.91; Ir -2.91 0.96 0.96; Ir 2.91 -0.96 0.96; Ir 0.96 -2.91 0.96; Ir -0.96 2.91 0.96; Ir -2.91 -0.96 -0.96; Ir 2.91 0.96 -0.96; Ir 0.96 2.91 -0.96; Ir -0.96 -2.91 -0.96"}}, "at a vacancy": {"lone vacancy's formation energy, eV": {"r²SCAN": 1.64, "r²SCAN+rVV10": 1.8, "PBEsol": 1.82, "RPBE": 1.46}, "solution energy, with the making of the vacancy, eV": {"from Ar gas": {"static": {"r²SCAN": 8.53, "r²SCAN+rVV10": 8.46, "PBEsol": 8.23, "RPBE": 8.49}, "with zero-point energies": {"r²SCAN": 8.57, "r²SCAN+rVV10": 8.49, "PBEsol": 8.26, "RPBE": 8.53}}}, "binding energy, eV": {"static": {"r²SCAN": 8.81, "r²SCAN+rVV10": 9.04, "PBEsol": 9.1, "RPBE": 8.54}, "with zero-point energies": {"r²SCAN": 8.86, "r²SCAN+rVV10": 9.08, "PBEsol": 9.14, "RPBE": 8.58}}, "agreement": "r²SCAN, r²SCAN+rVV10, PBEsol and RPBE put the static binding energy from 8.54 to 9.10 eV, a spread of 6% of r²SCAN's value.", "log₁₀ of the vacancies per host atom that would trap half of the guests": {"100 °C": {"r²SCAN": -119.9, "r²SCAN+rVV10": -122.9, "PBEsol": -123.7, "RPBE": -116.2}, "400 °C": {"r²SCAN": -66.7, "r²SCAN+rVV10": -68.4, "PBEsol": -68.9, "RPBE": -64.7}, "800 °C": {"r²SCAN": -42.1, "r²SCAN+rVV10": -43.2, "PBEsol": -43.5, "RPBE": -40.8}}, "log₁₀ of the solubility in this form, with vacancies in equilibrium": {"under Ar": {"100 °C": {"r²SCAN": -122.1, "r²SCAN+rVV10": -121.1, "PBEsol": -118.0, "RPBE": -121.6}, "400 °C": {"r²SCAN": -70.6, "r²SCAN+rVV10": -70.0, "PBEsol": -68.3, "RPBE": -70.3}, "800 °C": {"r²SCAN": -46.7, "r²SCAN+rVV10": -46.3, "PBEsol": -45.3, "RPBE": -46.5}}}, "in r²SCAN": {"form": "The guest is on a site of Ir, 0.0 Å from its centre.", "guest's nearest atoms' distances, Å": {"Ir": [2.8, 2.8, 2.8, 2.8, 2.8, 2.8, 2.8, 2.8, 2.8, 2.8, 2.8, 2.8]}, "guest's Bader charge, e": -0.08, "guest's Bader volume, Å³": 12.6, "quanta of the guest's vibrations, meV": [24, 24, 24], "relaxation volume, Å³": 6.9, "strain energy of the fixed cell, eV": 0.04, "atoms around the guest (x y z from it, Å)": "Ir -1.98 -1.98 0.00; Ir -1.98 1.98 0.00; Ir 1.98 -1.98 0.00; Ir 1.98 1.98 0.00; Ir 0.00 -1.98 -1.98; Ir 0.00 1.98 -1.98; Ir -1.98 0.00 -1.98; Ir 1.98 0.00 -1.98; Ir 0.00 -1.98 1.98; Ir 0.00 1.98 1.98; Ir -1.98 0.00 1.98; Ir 1.98 0.00 1.98"}}}, "notes_on_the_results": {"doubts": ["The fixed cell holds 0.49 eV of strain with the lowest interstitial, and in a larger one its energy would probably be lower by half of that or more."]}, "run_times": ["a perfect crystal, relaxed in r²SCAN in VASP, 3 runs (1 atoms): 59 to 123 s each on 32 vCPUs (AMD EPYC, Intel Xeon).", "a perfect crystal, relaxed in PBEsol in VASP, 2 runs (1 atoms): 42 to 45 s each on 32 vCPUs (AMD EPYC).", "a perfect crystal, relaxed in RPBE in VASP, 2 runs (1 atoms): 52 to 57 s each on 32 vCPUs (AMD EPYC).", "a perfect crystal, relaxed in r²SCAN+rVV10 in VASP, 2 runs (1 atoms): 91 to 92 s each on 32 vCPUs (AMD EPYC).", "a reference gas, relaxed in r²SCAN in VASP, with its vibrations (1 atoms): 55 s on 16 vCPUs (AMD EPYC).", "a reference gas, relaxed in PBEsol in VASP, with its vibrations (1 atoms): 25 s on 16 vCPUs (Intel Xeon).", "a reference gas, relaxed in RPBE in VASP, with its vibrations (1 atoms): 31 s on 16 vCPUs (AMD EPYC).", "a reference gas, relaxed in r²SCAN+rVV10 in VASP, with its vibrations (1 atoms): 80 s on 16 vCPUs (Intel Xeon).", "single points in r²SCAN and r²SCAN+rVV10 in VASP, with Bader charges by critic2, and r²SCAN's levels on the fine mesh, 7 runs (107 to 109 atoms): 2,092 to 7,056 s each on 32 vCPUs (AMD EPYC, Intel Xeon).", "a PBEsol single point in VASP, on the coarse mesh, 7 runs (107 to 109 atoms): 369 to 916 s each on 16 vCPUs (AMD EPYC, Intel Xeon).", "a RPBE single point in VASP, on the coarse mesh, 7 runs (107 to 109 atoms): 488 to 1,190 s each on 16 vCPUs (AMD EPYC, Intel Xeon).", "a search for forms and paths with the learned potential PET-OMat-S 1.0, which only proposes structures (109 atoms): 478 s on 8 vCPUs (AMD EPYC).", "a search for forms and paths with the learned potential PET-MAD-S 1.6, which only proposes structures (109 atoms): 1,511 s on 8 vCPUs (AMD EPYC).", "the choice of the next runs, with any further paths from the learned potential PET-OMat-S 1.0, 8 runs: 2 to 52 s each on 4 vCPUs (AMD EPYC, Intel Xeon).", "a r²SCAN single point in VASP, to screen a proposed structure, 9 runs (109 atoms): 727 to 1,174 s each on 16 vCPUs (AMD EPYC, Intel Xeon).", "a r²SCAN relaxation in VASP, with the guest's force constants, 2 runs (108 to 109 atoms): 2,704 to 3,965 s each on 32 vCPUs (AMD EPYC, Intel Xeon).", "a r²SCAN search for a saddle in VASP, with the guest's force constants and a descent to its ends, 5 runs (109 atoms): 1,331 to 7,264 s each on 32 vCPUs (AMD EPYC, Intel Xeon).", "a r²SCAN search for a saddle in VASP, from an elastic band, with the guest's force constants and a descent to its ends (109 atoms): 13,133 s on 32 vCPUs (AMD EPYC).", "PBEsol single points in VASP, with and without spin, 3 runs (108 to 109 atoms): 2,294 to 3,071 s each on 16 vCPUs (AMD EPYC).", "a search for single sites' forms with the learned potential PET-MAD-S 1.6, which only proposes structures (107 atoms): 290 s on 4 vCPUs (AMD EPYC).", "a search for single sites' forms with the learned potential PET-OMat-S 1.0, which only proposes structures (107 atoms): 127 s on 4 vCPUs (AMD EPYC).", "a r²SCAN relaxation in VASP (107 atoms): 1,349 s on 32 vCPUs (AMD EPYC).", "a search for the guest's forms at a vacancy with the learned potential PET-OMat-S 1.0, which only proposes structures (108 atoms): 109 s on 8 vCPUs (AMD EPYC).", "a search for the guest's forms at a vacancy with the learned potential PET-MAD-S 1.6, which only proposes structures (108 atoms): 236 s on 8 vCPUs (AMD EPYC)."]}